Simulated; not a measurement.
{"property": "ideal tensile strength", "host": "Mo5Si3", "host_structure": "W5Si3-type", "load": "tension along [1 1 0]", "series": ["Ideal strengths of W5Si3-type Mo5Si3", "The ideal strength of W5Si3-type crystals in tension along [1 1 0]"], "definition": "The crystal is stretched along [1 1 0], which is z, with its atoms and the other five stresses relaxed. The x axis is along [0 0 1]. The ideal strength is the first peak of the true stress against the engineering strain, along a path that keeps the cell's periodicity and the symmetry that the load leaves. It is an upper bound for a crystal with no defects, and real ones usually fail far below it.", "method": "r²SCAN, PBEsol and RPBE each relaxed the crystal and followed its own path, in VASP 6.6.1 (a patched build), in a cell of 16 atoms with 375 k-points and Methfessel–Paxton smearing of 0.2 eV. All values are from plane waves to 600 eV and the PAW datasets Mo_sv_GW and Si. Stresses were corrected for the basis's Pulay stress. An optimiser of ours relaxed whatever the load's symmetry leaves free, until what was left should change the stress by about 1% or 0.02 GPa, though a point, even the peak, can be some 6% high where the crystal is about to give way. The highest point was then nudged, within that symmetry, and relaxed again more tightly. A fall of under 2% or 0.12 GPa isn't counted as a peak. The peak is the highest calculated point, so its strain can be off by half a step, and its stress can be about 2% low. The runs had no spin, and at the highest stress a start from parallel moments found no lower state. r²SCAN's path was tested near its highest stress, and further back if it was unstable there. The test took the phonons by finite displacements (Phonopy), at Γ alone, and long waves in every direction from the elastic constants under that stress. It misses instabilities at other wavevectors, and any that has healed by that strain. Wavevectors are in the conventional cell's reciprocal vectors. A long wave's stiffness isn't given where a phonon at Γ is imaginary. There is no spin–orbit coupling, zero-point motion or temperature.", "known_errors": "On the cases calculated so far, the main method missed its check against published measurements, most of them taken from abstracts or at second hand: the limit in tension should be at least the strength of the best whiskers, nanowires and sheets, and was 2.4 times that at the median of 31 axes. But it was over 10% below in 5, mostly fcc metals along [1 1 0], whose measurements are themselves doubtful. Over all, the order was right in 84% of the pairs whose measurements differ by over 30%. In a sample of cases, a finer k-mesh with less smearing moved most peaks by under 1%, but several metals' by up to 7%. Where a curve pauses, the mesh can also decide whether that pause counts as the first peak, and so change the value severalfold. Single points in a second code, our DFT code, on the same structures gave most peak stresses within 2%, and all over 1 GPa within 6%. A metal's first slope is less certain than its peak. ", "peak_stress_GPa": {"r2SCAN": 28.3, "PBEsol": 29.0, "RPBE": 25.5}, "agreement": "The methods span 3.5 GPa, or 13% of their mean size.", "strain_at_the_peak_percent": {"r2SCAN": 17.5, "PBEsol": 20.0, "RPBE": 17.5}, "how_the_path_ends": {"r2SCAN, PBEsol and RPBE": "The stress passes through a smooth peak."}, "earlier_instability": "In r²SCAN the path becomes unstable at about 11.4% strain and 25.5 GPa, which is 90% of its highest stress, by a long elastic wave that runs along about (1, 0, 0) in x, y and z and moves the atoms along (0, 0, 1), or else by a phonon at Γ, which is imaginary in the same test. Beyond that the crystal would leave this path. It may fail there, or turn into a less symmetric form that carries more, which wasn't followed.", "peak_stress_over_modulus_under_this_load_r2SCAN": 0.074, "unstrained_crystal": {"space_group": "I4/mcm (140)", "conventional_cell_to_which_the_indices_refer": {"r2SCAN": {"a_ang": 9.641, "c_ang": 4.894}, "PBEsol": {"a_ang": 9.608, "c_ang": 4.872}, "RPBE": {"a_ang": 9.722, "c_ang": 4.941}}, "modulus_under_this_load_from_the_elastic_constants_r2SCAN_GPa": 383, "the_same_from_a_parabola_through_the_path's_first_three_points_r2SCAN_GPa": 384, "structure_r2SCAN": {"cell_ang": [[2.447, -6.818, 0.0], [2.447, 6.818, 0.0], [-2.447, 0.0, 6.818]], "atoms_ang": ["Mo 1.224 -3.409 3.409", "Mo 1.224 3.409 3.409", "Mo 0.000 -1.003 2.051", "Mo 2.447 1.003 4.766", "Mo 0.000 4.766 5.815", "Mo 2.447 -4.766 1.003", "Mo 2.447 -2.051 1.003", "Mo 0.000 2.051 5.815", "Mo 2.447 1.003 2.051", "Mo 0.000 -1.003 4.766", "Si 1.224 0.000 0.000", "Si 3.671 0.000 0.000", "Si 0.000 -3.409 5.688", "Si 2.447 3.409 1.129", "Si 0.000 1.129 3.409", "Si 2.447 -1.129 3.409"]}}, "path_r2SCAN": {"columns": ["strain_percent", "stress_GPa", "energy_meV_per_atom", "volume_change_percent", "strain_along_x_percent", "strain_along_y_percent", "the_Mo–Si_bond_that_stretches_most_ang"], "rows": ["0.0 | 0.0 | 0.0 | 0.0 | 0.0 | 0.0 | 2.528", "1.0 | 3.68 | 1.6 | 0.5 | -0.3 | -0.3 | 2.545", "2.5 | 8.62 | 9.8 | 1.1 | -0.6 | -0.7 | 2.571", "5.0 | 15.5 | 36.4 | 2.3 | -1.2 | -1.3 | 2.617", "7.5 | 20.5 | 75.2 | 3.5 | -1.8 | -2.0 | 2.661", "10.0 | 24.1 | 122.7 | 4.5 | -2.3 | -2.7 | 2.706", "12.5 | 26.6 | 175.9 | 5.6 | -2.9 | -3.3 | 2.755", "15.0 | 28.0 | 232.5 | 6.7 | -3.5 | -3.9 | 2.812", "17.5 | 28.3 | 290.2 | 7.8 | -4.0 | -4.4 | 2.902", "20.0 | 28.2 | 347.4 | 9.0 | -4.5 | -4.9 | 2.996", "22.5 | 27.6 | 402.9 | 10.3 | -4.8 | -5.4 | 3.14"]}, "tests_of_stability_r2SCAN": {"columns": ["strain_percent", "lowest_phonon", "stiffness_of_the_softest_long_wave_GPa"], "rows": ["10.0 | 2.32 THz at Γ | 43.1", "12.5 | 1.28i THz at Γ | –", "15.0 | 2.71i THz at Γ | –"]}, "path_PBEsol_strain_percent_and_stress_GPa": "0.0 0.0; 1.0 3.64; 2.5 8.56; 5.0 15.3; 7.5 20.4; 10.0 24.1; 12.5 26.7; 15.0 28.3; 17.5 28.9; 20.0 29.0; 22.5 28.8; 25.0 28.6; 27.5 26.9", "path_RPBE_strain_percent_and_stress_GPa": "0.0 -0.01; 1.0 3.29; 2.5 7.75; 5.0 13.9; 7.5 18.4; 10.0 21.6; 12.5 23.9; 15.0 25.1; 17.5 25.5; 20.0 25.5; 22.5 25.3; 25.0 24.6", "at_the_highest_stress_r2SCAN": {"space_group": "Fmmm (69)", "stresses_xx_yy_zz_yz_xz_xy_GPa_tension_positive": [0.0, -0.01, 28.3, 0.0, 0.0, 0.0], "bonds_in_the_cell_with_their_lengths_unstrained_and_here_ang": ["4 Mo–Si: 2.53 to 2.90", "4 Mo–Si: 2.58 to 2.95", "2 Mo–Mo: 2.72 to 3.09", "12 Mo–Si: 2.59 to 2.89", "8 Mo–Mo: 3.02 to 3.28", "8 Mo–Si: 2.80 to 2.81", "8 Mo–Si: 2.59 to 2.59", "7 more sets", "2 Si–Si: 2.45 to 2.35", "2 Mo–Mo: 2.72 to 2.60", "1 Mo–Mo: 2.45 to 2.32"], "structure": {"cell_ang": [[2.349, -6.516, 0.0], [2.349, 6.516, 0.0], [-2.349, 0.0, 8.011]], "atoms_ang": ["Mo 1.191 -3.258 4.005", "Mo 1.159 3.258 4.005", "Mo 0.000 -0.966 2.462", "Mo 2.349 0.966 5.548", "Mo 0.000 4.561 6.787", "Mo 2.349 -4.561 1.223", "Mo 2.349 -1.956 1.223", "Mo 0.000 1.956 6.787", "Mo 2.349 0.966 2.462", "Mo 0.000 -0.966 5.548", "Si 1.175 0.000 0.000", "Si 3.524 0.000 0.000", "Si 0.000 -3.258 6.640", "Si 2.349 3.258 1.371", "Si 0.000 0.985 4.005", "Si 2.349 -0.985 4.005"]}}, "run_times": ["r²SCAN relaxation of the crystal, in VASP (16 atoms): 2,034 s on 32 vCPUs (AMD EPYC).", "r²SCAN relaxations along the path, in VASP, 4 runs (16 atoms): 1,464 to 1,778 s each on 32 vCPUs (AMD EPYC).", "r²SCAN single point at the peak, and a trial of moments, in VASP (16 atoms): 938 s on 32 vCPUs (AMD EPYC).", "r²SCAN phonons and stiffness of the unstrained crystal, in VASP (32 atoms): 9,907 s on 32 vCPUs (AMD EPYC).", "r²SCAN phonons and stiffness of the strained crystal, in VASP, 3 runs (16 atoms): 10,628 to 13,318 s each on 32 vCPUs (AMD EPYC).", "PBEsol relaxation of the crystal, in VASP (16 atoms): 328 s on 32 vCPUs (Intel Xeon).", "PBEsol relaxations along the path, in VASP, 3 runs (16 atoms): 1,282 to 1,619 s each on 32 vCPUs (AMD EPYC).", "RPBE relaxation of the crystal, in VASP (16 atoms): 290 s on 32 vCPUs (AMD EPYC).", "RPBE relaxations along the path, in VASP, 3 runs (16 atoms): 969 to 1,435 s each on 32 vCPUs (AMD EPYC)."]}